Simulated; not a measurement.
{"title": "Diffusion of O through Co, as an interstitial", "series": ["Light impurities in Co, between the sites", "O in elemental metals, between the sites"], "method": "Plane-wave PAW DFT in VASP 6.6.1, in a neutral periodic cell of the ideal crystal, of fixed size, with no spin–orbit coupling. The crystal is treated as wholly ferromagnetic, even above its Curie point, and RPBE leads since r²SCAN overstates such metals' magnetism. No other magnetic order was tried. The learned potentials PET-MAD-S 1.6 and PET-OMAD-S 1.0 proposed structures and shaped the optimiser's steps, and give none of the values. RPBE relaxed them with quicker settings: a coarse 3×3×2 k-mesh, a smearing of 0.2 eV, a cutoff of 400 eV, and softer PAW datasets, some with fewer semicore shells. Those also gave the guest's force constants, by central differences with the host held still. Its final energies are single points at 500 eV, with the recommended or harder datasets, on a 6×6×5 mesh in the coarse mesh's density (Harris's energy), extrapolated from a smearing of 0.1 eV to none. For those each structure was given any symmetry that it had within 0.1 Å, and stretched to those datasets' lattice, which was relaxed at 800 eV. r²SCAN and PBEsol gave single points at those structures on the coarse mesh, stretched to each one's own lattice, and take RPBE's correction for the mesh and its force constants. Each relaxed its own gases and elements.", "search": "Between them the potentials found 8 forms and tried 75 paths. RPBE's runs on those that could matter numbered 6 for single points, 1 for relaxations and 2 for searches for saddles. Each new saddle that converged was followed down to its ends. Twenty random cases were searched again, harder and from another seed but with the same potentials. They gave no path that was over 0.02 eV (1%) lower. The guest may push out a host atom that stays near, but the crystal has no other defect. In a real film, grain boundaries are often much faster than the lattice.", "definitions": "A migration barrier is the highest saddle of the lowest path found on which the guest can travel without end in those directions, over its lowest form. Directions are on the conventional cell's three axes. The diffusivity is a lone interstitial's, from harmonic transition-state theory for each hop found, summed over the crystal's network of them. It counts only the guest's own vibrations, and leaves out the host's, tunnelling, recrossing, expansion, melting and changes of phase. The theory fails where a barrier is under a few kT, and an error of 0.1 eV is 0.75 decades at 400 °C. The activation energy and D₀ are those of the tangent to ln D against 1/kT. The permeability is the interstitials' steady flux times a film's thickness, with 1 bar of each named gas on one side and no guest on the other. It assumes a dilute solution, surfaces in equilibrium with the gases, and that no compound of the guest forms, so under a reactive gas it's only a coefficient, to be scaled down to the guest's real activity. A relaxation volume is the defect's swelling of the crystal at a fixed shape: the rise in the cell's pressure times its volume, over the bulk modulus for an even scaling of the perfect crystal. A free crystal's can differ much where the crystal is anisotropic or its atoms shift under pressure, and a small one even in sign. The strain energy is roughly what the even swelling would release, and hasn't been taken off.", "known_errors": "The main method was set against measurements of B, C, N or O in metals, few of which are the metals of chips: 17 activation energies were off by 11% on average (0.16 eV, at worst 0.59, and 8 too high), and their changes between hosts by 43%, with the right sign in 26 of the 27 large ones; 14 diffusivities were off by 1.3 decades on average (at worst 2.8, and 2 too high). That missed our marks for the diffusivities. Any other quantity here is unchecked. In tests, a still finer mesh moved barriers by up to 0.04 eV (3%) in eight cases, harder datasets at 600 eV by up to 0.01 eV (1%) in six, and a self-consistent density by as much in five. The fine mesh's own correction can be 0.2 eV (about 10%), so the path that the coarse one chose may not be quite the lowest. The cell's size wasn't tested. Relaxation volumes come from the coarse mesh, and were up to 12% off for five interstitials, and probably about 20% for copper's vacancy, though one doubtful test gave 50%. A hop that seemed to lie well under the highest had only one single point, which can miss its top.", "host": {"name": "Co", "structure": "hexagonal close-packed", "space_group": "P6_3/mmc (194)", "RPBE lattice constants, Å": [2.516, 2.516, 4.067], "RPBE bulk modulus, under a uniform stretch with no relaxation, GPa": 189, "supercell": "96 sites, about 10 Å or more from their images", "moment, μB per atom": {"RPBE": 1.67, "r²SCAN": 1.8, "PBEsol": 1.56}}, "traps": "In RPBE, a vacancy binds this guest by 1.07 eV. Such traps lower the effective diffusivity, but not the steady permeation by interstitials.", "values": {"migration barrier in all three dimensions, eV": {"static": {"RPBE": 0.86, "r²SCAN": 0.93, "PBEsol": 1.02}, "with zero-point energies": {"RPBE": 0.85, "r²SCAN": 0.92, "PBEsol": 1.01}}, "agreement": "RPBE, r²SCAN and PBEsol put the lowest static barrier from 0.86 to 1.02 eV, a spread of 19% of RPBE's value.", "diffusivity in the fastest direction": {"direction, in RPBE at 400 °C": "All lie within 0.2 decades.", "log₁₀ D, with D in m²/s": {"100 °C": {"RPBE": -17.9, "r²SCAN": -18.9, "PBEsol": -20.1}, "400 °C": {"RPBE": -12.7, "r²SCAN": -13.3, "PBEsol": -14.0}, "800 °C": {"RPBE": -10.3, "r²SCAN": -10.7, "PBEsol": -11.1}}, "activation energy at 400 °C, eV": {"RPBE": 0.86, "r²SCAN": 0.93, "PBEsol": 1.02}, "log₁₀ D₀ at 400 °C, with D₀ in m²/s": {"RPBE": -6.3, "r²SCAN": -6.3, "PBEsol": -6.3}}, "diffusivity in the slowest direction": {"direction, in RPBE at 400 °C": "All lie within 0.2 decades.", "log₁₀ D, with D in m²/s": {"100 °C": {"RPBE": -18.0, "r²SCAN": -19.1, "PBEsol": -20.1}, "400 °C": {"RPBE": -12.9, "r²SCAN": -13.6, "PBEsol": -14.0}, "800 °C": {"RPBE": -10.6, "r²SCAN": -11.1, "PBEsol": -11.3}}, "activation energy at 400 °C, eV": {"RPBE": 0.83, "r²SCAN": 0.91, "PBEsol": 1.0}, "log₁₀ D₀ at 400 °C, with D₀ in m²/s": {"RPBE": -6.7, "r²SCAN": -6.8, "PBEsol": -6.5}}, "log₁₀ of the permeability in the fastest direction, in atoms m⁻¹ s⁻¹": {"under O₂": {"100 °C": {"RPBE": 2.4, "r²SCAN": 9.7, "PBEsol": 5.5}, "400 °C": {"RPBE": 9.4, "r²SCAN": 13.4, "PBEsol": 11.1}, "800 °C": {"RPBE": 12.6, "r²SCAN": 15.2, "PBEsol": 13.7}}, "under H₂O and H₂": {"100 °C": {"RPBE": -24.3, "r²SCAN": -18.6, "PBEsol": -24.9}, "400 °C": {"RPBE": -4.3, "r²SCAN": -1.1, "PBEsol": -4.6}, "800 °C": {"RPBE": 5.1, "r²SCAN": 7.1, "PBEsol": 4.9}}}}, "the lowest form, in RPBE": {"form": "The guest lies 1.77 Å from the nearest site, which is one of Co.", "guest's nearest atoms' distances, Å": {"Co": [1.93, 1.93, 1.93, 1.93, 1.93, 1.93]}, "guest's Bader charge, e": -1.1, "guest's Bader volume, Å³": 7.5, "guest's moment, μB": 0.17, "change in the cell's moment, μB": 0.1, "quanta of the guest's vibrations, meV": [54, 56, 56], "relaxation volume, Å³": 10.1, "strain energy of the fixed cell, eV": 0.06, "atoms around the guest (x y z from it, Å)": "Co 0.00 1.59 -1.09; Co -1.37 -0.79 -1.09; Co 1.37 -0.79 -1.09; Co -1.37 0.79 1.10; Co 1.37 0.79 1.10; Co 0.00 -1.59 1.10; Co -2.55 1.47 -1.04; Co 2.55 1.47 -1.04; Co 0.00 -2.95 -1.04; Co 0.00 2.95 1.04; Co 2.55 -1.47 1.04; Co -2.55 -1.47 1.04; Co 0.00 1.46 3.07; Co -1.27 -0.73 3.07; Co 1.27 -0.73 3.07; Co -1.27 0.73 -3.07; Co 1.27 0.73 -3.07; Co 0.00 -1.46 -3.07"}, "the highest saddle for travel in all three dimensions, in RPBE": {"on a hop in which": "the guest moves 1.53 Å", "form": "The guest lies 1.42 Å from the nearest site, which is one of Co.", "guest's nearest atoms' distances, Å": {"Co": [1.8, 1.81, 1.81, 2.06]}, "guest's Bader charge, e": -1.0, "guest's Bader volume, Å³": 7.9, "guest's moment, μB": 0.15, "change in the cell's moment, μB": -0.1, "quanta of the guest's vibrations across the path, meV": [68, 75], "relaxation volume, Å³": 12.1, "strain energy of the fixed cell, eV": 0.08, "atoms around the guest (x y z from it, Å)": "Co -0.58 -0.33 -1.67; Co -0.52 1.46 0.92; Co 1.01 -1.18 0.92; Co -1.67 -0.97 0.72; Co 0.76 1.94 -1.33; Co 2.06 -0.31 -1.33; Co 2.09 1.20 0.76; Co -0.44 -0.25 2.82; Co -1.75 1.93 -1.33; Co 0.80 -2.49 -1.33; Co -1.74 -2.48 -1.33; Co -3.01 -0.27 -1.33; Co -3.00 1.21 0.72; Co -0.45 -3.20 0.72"}, "path": {"about": "These hops can be repeated without end, with any steps between forms that differ by under 0.35 Å, which are taken to have no barrier and aren't listed. Energies here are RPBE's with the quicker settings, which can be 0.1 eV or more off, over form A, which is the lowest. A form with no energy wasn't fully relaxed in DFT, and its shape may be a learned potential's.", "forms": {"A": {"energy, eV": 0.0, "form": "The guest lies 1.77 Å from the nearest site, which is one of Co.", "guest's nearest atoms' distances, Å": {"Co": [1.93, 1.93, 1.93, 1.93, 1.93, 1.93]}}, "B": {"energy, eV": null, "form": "The guest lies 1.49 Å from the nearest site, which is one of Co.", "guest's nearest atoms' distances, Å": {"Co": [1.77, 1.78, 1.78, 1.78]}}}, "hops": [{"from": "A", "to": "B", "in which": "the guest moves 1.53 Å", "top, eV": 0.87}, {"from": "B", "to": "A", "in which": "the guest moves 1.53 Å", "top, eV": 0.87}]}, "run_times": ["a perfect crystal, relaxed in r²SCAN in VASP, 2 runs (2 atoms): 189 to 415 s each on 32 vCPUs (AMD EPYC).", "a perfect crystal, relaxed in PBEsol in VASP, 2 runs (2 atoms): 140 to 154 s each on 32 vCPUs (AMD EPYC).", "a perfect crystal, relaxed in RPBE in VASP, 3 runs (2 atoms): 172 to 282 s each on 32 vCPUs (AMD EPYC).", "a reference gas, relaxed in r²SCAN in VASP, with its vibrations, 3 runs (2 to 3 atoms): 197 to 478 s each on 16 vCPUs (AMD EPYC).", "a reference gas, relaxed in PBEsol in VASP, with its vibrations, 3 runs (2 to 3 atoms): 195 to 297 s each on 16 vCPUs (AMD EPYC, Intel Xeon).", "a reference gas, relaxed in RPBE in VASP, with its vibrations, 3 runs (2 to 3 atoms): 90 to 297 s each on 16 vCPUs (AMD EPYC, Intel Xeon).", "single points in RPBE in VASP, with Bader charges by critic2, and RPBE's levels on the fine mesh, 4 runs (96 to 97 atoms): 5,203 to 8,816 s each on 32 vCPUs (AMD EPYC, Intel Xeon).", "a r²SCAN single point in VASP, on the coarse mesh, 4 runs (96 to 97 atoms): 3,938 to 7,909 s each on 16 vCPUs (AMD EPYC, Intel Xeon).", "a PBEsol single point in VASP, on the coarse mesh, 4 runs (96 to 97 atoms): 2,906 to 4,338 s each on 16 vCPUs (AMD EPYC, Intel Xeon).", "a search for forms and paths with the learned potential PET-MAD-S 1.6, which only proposes structures (97 atoms): 809 s on 8 vCPUs (AMD EPYC).", "a search for forms and paths with the learned potential PET-OMAD-S 1.0, which only proposes structures (97 atoms): 631 s on 8 vCPUs (AMD EPYC).", "the choice of the next runs, with any further paths from the learned potential PET-MAD-S 1.6, 4 runs: 2 to 333 s each on 4 vCPUs (AMD EPYC).", "a RPBE single point in VASP, to screen a proposed structure, 6 runs (97 atoms): 1,645 to 2,846 s each on 16 vCPUs (AMD EPYC, Intel Xeon).", "a RPBE relaxation in VASP, with the guest's force constants (97 atoms): 7,227 s on 32 vCPUs (AMD EPYC).", "a RPBE search for a saddle in VASP, with the guest's force constants and a descent to its ends, 2 runs (97 atoms): 17,849 to 23,084 s each on 32 vCPUs (AMD EPYC)."]}